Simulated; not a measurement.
{"subject": "Diffusion of F along the coincidence interface of Cu(111) with Ru(0001)", "series": ["Solutes and the host's own atoms diffusing along the coincidence interface of Cu(111) with Ru(0001), in which the moving element changes", "Diffusion of F along interfaces of Cu (fcc), in which the liner or cap changes"], "method": "Plane-wave PAW r²SCAN, at a cutoff of 570 eV, with no spin–orbit coupling, zero-point energy, tunnelling or entropy. The periodic cell has 417 sites and one defect, 15.8 Å from its images. Its size is fixed, as are the atoms at its second interface, 14.7 Å away through the Cu and 8.7 Å on the other side. The perfect crystal's cell has 108 sites, and meshes that are about as dense. A learned potential proposed the defect's forms and the hops between them, some of several atoms at once, from 4.5 Å into the Cu, where heights are negative, to 1.0 Å beyond the interface. The guest wasn't tried on the sites of the Ru or inside that, where it may lie lower. An optimiser of ours then relaxed on r²SCAN's forces the forms that might be lowest, and the forms and saddles of the lowest routes, aiming at 0.03 eV/Å, on 2 k-points and with a Gaussian smearing of 0.25 eV. Those runs had no spin. It passed by those of the host's hops that the potential, corrected by the case's DFT results, put about 0.3 eV or more under their route's top. Hops in which atoms pass from site to site in a ring round the cell were left out. Each relaxed hop was traced from end to end, in steps that move no atom by more than about 1 Å, so a short one may have no points but its ends and its top. No frequencies were calculated. Each energy is a single point on 12 k-points, with a search for lower electronic states, extrapolated from a smearing of 0.15 eV. There the program solves a few k-points and interpolates to the rest, and the search's trials take a coarser mesh. The other methods are such single points on r²SCAN's deciding structures, on 12 k-points, scaled to their own volume of Cu: PBEsol (510 eV, lengths × 0.9964) and RPBE (510 eV, lengths × 1.0269). Lengths, charges and moments are r²SCAN's. A route is a chain of hops that carries F on without end, at least partly along the named direction, and its migration barrier is its highest point over that defect's lowest form. A guest and its vacancy or extra atom travel together, within about half the cell's width, so routes on which they part are left out. Each activation energy counts from the lowest state in its own cell, so where the interface binds the mover it can have a higher one than the crystal and still carry more. An activation energy adds the cost of forming that defect from the lowest state of F in the same cell, with the host's atoms taken from or given to the perfect crystal.", "known_errors": "In random cases without a gap, a second search, twice as hard and on another potential, changed the easiest direction's value by 0.03 eV on average (2% of the mean value), and by over 0.1 eV in 4 of 32, and the other direction's by 0.02 eV on average (1% of the mean value), and by over 0.1 eV in 3 of 32. In tests, mostly of metals' grain boundaries, a new search in a cell of about twice the area changed the easiest direction's value by 0.15 eV on average (8% of the mean value), and by over 0.1 eV in 7 of 12, and the other direction's by 0.13 eV on average (6% of the mean value), and by over 0.1 eV in 3 of 11. One ordered boundary or interface at 0 K isn't a real one, which is more disordered and has many routes.", "lab_check": "This sort missed its lab check, of activation energies along wires' interfaces. Differences between liners or caps were off by 0.39 eV, or 128% of their measured size. Real liners and caps are often amorphous, and ours are crystals.", "clean_interface": {"method": "r²SCAN", "surface_cells_of_wire_and_partner": [13, 12], "angle_between_their_shortest_lattice_vectors_deg": 16.1, "wire_strain_percent": 0, "partner_principal_strains_percent": [-2.7, -2.7], "wire_thickness_A": 14.7, "partner_thickness_A": 8.7, "wire_atoms_in_a_full_layer": 13, "wire_atoms_added_at_the_interface": 0, "wires_outer_layers": [{"atoms": 13, "spacing_from_the_partners_first_layer_A": 2.29}], "pairs_across_the_interface": {"Cu-Ru": {"shortest_A": 2.47, "within_3.34_A": {"pairs_per_nm2": 58.4, "mean_A": 2.85}}}, "work_of_separation_J_m2": 3.27, "work_of_parting_one_layer_within_the_wire_J_m2": 3.22, "found_by": "learned potentials' searches over translations and the number of the wire's atoms, with the lowest forms relaxed in r²SCAN. The orientation and termination were chosen, and the interface was kept sharp."}, "doubts": ["This cell has three times the area of our usual one for this interface, in which a defect can join its own image, so other movers' values in that one aren't strictly comparable."], "in_the_perfect_crystal": [{"defect": "F on a site", "searched": {"PET-MAD": {"starts": 5, "forms": 1}, "r²SCAN": {"forms": 1}}, "forms": [{"form": "A", "F": {"neighbours_A": {"Cu": [2.23, 2.36, 2.4, 2.41, 2.45, 2.55, 2.61, 2.7, 2.73, 2.75, 2.78, 2.89]}, "next_atom_beyond_those_A": 3.32, "Voronoi_volume_A3": 11.7, "from_the_nearest_Cu_site_A": 0.36, "Bader_charge_e": -0.75}, "over_the_lowest_form_eV": {"r²SCAN": 0.0}}], "lowest_form_over_the_lowest_state_of_F_here_eV": {"r²SCAN": 0.0, "PBEsol": 0.0, "RPBE": 0.0}}, {"defect": "F in place of Cu, with one Cu vacancy", "searched": {"PET-MAD": {"starts": 20, "forms": 7, "paths": 67}, "r²SCAN": {"forms": 2, "paths": 1, "further_tops_looked_at": 2}}, "forms": [{"form": "A", "F": {"neighbours_A": {"Cu": [2.17, 2.17, 2.18, 2.18]}, "next_atom_beyond_those_A": 2.86, "Voronoi_volume_A3": 13.8, "from_the_nearest_Cu_site_A": 1.26, "Bader_charge_e": -0.76}, "emptiest_Cu_site_before_it_was_emptied": {"neighbours_A": {"Cu": [2.53, 2.53, 2.53, 2.53, 2.53, 2.53, 2.53, 2.53, 2.53, 2.53, 2.53, 2.53]}, "next_atom_beyond_those_A": 3.58, "Voronoi_volume_A3": 11.4}, "nearest_atom_to_that_site_now_A": 1.27, "F_to_that_A": 1.27, "over_the_lowest_form_eV": {"r²SCAN": 0.0}}, {"form": "B", "F": {"neighbours_A": {"Cu": [2.22, 2.24, 2.35, 2.46, 2.48, 2.57, 2.65, 2.69, 2.7]}, "next_atom_beyond_those_A": 2.8, "Voronoi_volume_A3": 11.7, "from_the_nearest_Cu_site_A": 0.42, "Bader_charge_e": -0.76}, "emptiest_Cu_site_before_it_was_emptied": {"neighbours_A": {"Cu": [2.53, 2.53, 2.53, 2.53, 2.53, 2.53, 2.53, 2.53, 2.53, 2.53, 2.53, 2.53]}, "next_atom_beyond_those_A": 3.58, "Voronoi_volume_A3": 11.4}, "nearest_atom_to_that_site_now_A": 2.46, "F_to_that_A": 4.62, "over_the_lowest_form_eV": {"r²SCAN": 0.69}}], "lowest_form_over_the_lowest_state_of_F_here_eV": {"r²SCAN": 0.45, "PBEsol": 0.59, "RPBE": 0.4}, "main_hops": [{"hop": 1, "between_forms": ["A", "B"], "atoms_that_move_A": [["Cu", 2.44], ["F", 1.36]], "F_at_the_top": {"neighbours_A": {"Cu": [2.08, 2.16, 2.25, 2.45, 2.47, 2.63]}, "next_atom_beyond_those_A": 2.83, "Voronoi_volume_A3": 12.4, "Bader_charge_e": -0.76}, "top_over_its_two_ends_eV": {"r²SCAN": [1.04, 0.35]}, "top_over_the_lowest_form_eV": {"r²SCAN": 1.04}}], "lowest_route_in_any_direction": {"hops_in_a_repeat": 6, "repeat_A": 2.53, "highest_hop": 1, "migration_barrier_eV": {"r²SCAN": 1.04, "PBEsol": 1.06, "RPBE": 0.91}}}, {"defect": "F as an interstitial", "searched": {"PET-MAD": {"starts": 23, "forms": 2, "paths": 8}, "r²SCAN": {"forms": 2, "paths": 1}}, "forms": [{"form": "A", "F": {"neighbours_A": {"Cu": [2.05, 2.06, 2.06, 2.06, 2.06, 2.06]}, "next_atom_beyond_those_A": 3.12, "Voronoi_volume_A3": 8.6, "Bader_charge_e": -0.8}, "over_the_lowest_form_eV": {"r²SCAN": 0.0}}, {"form": "B", "F": {"neighbours_A": {"Cu": [1.92, 1.92, 1.93, 1.93]}, "next_atom_beyond_those_A": 2.99, "Voronoi_volume_A3": 9.8, "Bader_charge_e": -0.76}, "over_the_lowest_form_eV": {"r²SCAN": 0.01}}], "lowest_form_over_the_lowest_state_of_F_here_eV": {"r²SCAN": 0.9, "PBEsol": 1.0, "RPBE": 0.87}, "main_hops": [{"hop": 1, "between_forms": ["B", "A"], "atoms_that_move_A": [["F", 1.56]], "F_at_the_top": {"neighbours_A": {"Cu": [1.91, 1.92, 1.92]}, "next_atom_beyond_those_A": 2.33, "Voronoi_volume_A3": 9.3, "Bader_charge_e": -0.78}, "top_over_its_two_ends_eV": {"r²SCAN": [0.2, 0.21]}, "top_over_the_lowest_form_eV": {"r²SCAN": 0.21}}], "lowest_route_in_any_direction": {"hops_in_a_repeat": 2, "repeat_A": 2.53, "highest_hop": 1, "migration_barrier_eV": {"r²SCAN": 0.21, "PBEsol": 0.21, "RPBE": 0.16}}}], "at_the_interface": [{"defect": "F on a site", "searched": {"PET-MAD": {"starts": 26, "forms": 10}, "r²SCAN": {"forms": 1}}, "forms": [{"form": "A", "F": {"height_A": -1.02, "neighbours_A": {"Ru": [2.15], "Cu": [2.39, 2.39, 2.57, 2.59, 2.62, 2.65, 2.72, 2.75, 2.75]}, "next_atom_beyond_those_A": 3.34, "Voronoi_volume_A3": 12.5, "from_the_nearest_Cu_site_A": 0.49, "Bader_charge_e": -0.75}, "over_the_lowest_form_eV": {"r²SCAN": 0.0}}], "lowest_form_over_the_lowest_state_of_F_here_eV": {"r²SCAN": 0.0, "PBEsol": 0.0, "RPBE": 0.0}}, {"defect": "F in place of Cu, with one Cu vacancy", "searched": {"PET-MAD": {"starts": 280, "forms": 209, "paths": 585}, "r²SCAN": {"forms": 12, "paths": 11, "further_tops_looked_at": 1}}, "forms": [{"form": "A", "F": {"height_A": -1.03, "neighbours_A": {"Cu": [2.19, 2.23, 2.33], "Ru": [2.25]}, "next_atom_beyond_those_A": 2.82, "Voronoi_volume_A3": 14.2, "from_the_nearest_Cu_site_A": 1.0, "Bader_charge_e": -0.75}, "emptiest_Cu_site_before_it_was_emptied": {"height_A": -1.24, "neighbours_A": {"Cu": [2.44, 2.46, 2.49, 2.51, 2.51, 2.51, 2.53, 2.59, 2.6], "Ru": [2.47]}, "next_atom_beyond_those_A": 3.17, "Voronoi_volume_A3": 12.2}, "nearest_atom_to_that_site_now_A": 1.55, "F_to_that_A": 1.55, "over_the_lowest_form_eV": {"r²SCAN": 0.0}}, {"form": "B", "F": {"height_A": -1.05, "neighbours_A": {"Cu": [2.19, 2.19, 2.28], "Ru": [2.21]}, "next_atom_beyond_those_A": 2.82, "Voronoi_volume_A3": 14.2, "from_the_nearest_Cu_site_A": 1.1, "Bader_charge_e": -0.75}, "emptiest_Cu_site_before_it_was_emptied": {"height_A": -1.15, "neighbours_A": {"Cu": [2.44, 2.46, 2.47, 2.48, 2.52, 2.6, 2.6, 2.61, 2.63], "Ru": [2.51, 2.84, 3.04]}, "next_atom_beyond_those_A": 3.45, "Voronoi_volume_A3": 12.2}, "nearest_atom_to_that_site_now_A": 1.52, "F_to_that_A": 1.52, "over_the_lowest_form_eV": {"r²SCAN": 0.1}}, {"form": "C", "F": {"height_A": -1.03, "neighbours_A": {"Cu": [2.13, 2.18, 2.38], "Ru": [2.17]}, "next_atom_beyond_those_A": 2.8, "Voronoi_volume_A3": 14.5, "from_the_nearest_Cu_site_A": 1.22, "Bader_charge_e": -0.75}, "emptiest_Cu_site_before_it_was_emptied": {"height_A": -1.1, "neighbours_A": {"Cu": [2.41, 2.49, 2.53, 2.54, 2.57, 2.57, 2.57, 2.58, 2.61], "Ru": [2.56, 2.76, 2.87]}, "next_atom_beyond_those_A": 3.53, "Voronoi_volume_A3": 12.2}, "nearest_atom_to_that_site_now_A": 1.4, "F_to_that_A": 1.4, "over_the_lowest_form_eV": {"r²SCAN": 0.41}}, {"form": "D", "F": {"height_A": -1.07, "neighbours_A": {"Cu": [2.11, 2.21, 2.29], "Ru": [2.28]}, "next_atom_beyond_those_A": 2.77, "Voronoi_volume_A3": 14.0, "from_the_nearest_Cu_site_A": 1.01, "Bader_charge_e": -0.75}, "emptiest_Cu_site_before_it_was_emptied": {"height_A": -1.12, "neighbours_A": {"Cu": [2.41, 2.44, 2.5, 2.53, 2.55, 2.57, 2.59, 2.6, 2.63], "Ru": [2.56, 2.68]}, "next_atom_beyond_those_A": 3.18, "Voronoi_volume_A3": 12.2}, "nearest_atom_to_that_site_now_A": 1.66, "F_to_that_A": 1.66, "over_the_lowest_form_eV": {"r²SCAN": 0.66}}, {"form": "E", "F": {"height_A": -1.01, "neighbours_A": {"Cu": [2.06, 2.19], "Ru": [2.23]}, "next_atom_beyond_those_A": 2.58, "Voronoi_volume_A3": 14.9, "from_the_nearest_Cu_site_A": 1.17, "Bader_charge_e": -0.74}, "emptiest_Cu_site_before_it_was_emptied": {"height_A": -1.1, "neighbours_A": {"Cu": [2.41, 2.49, 2.53, 2.54, 2.57, 2.57, 2.57, 2.58, 2.61], "Ru": [2.56, 2.76, 2.87]}, "next_atom_beyond_those_A": 3.53, "Voronoi_volume_A3": 12.2}, "nearest_atom_to_that_site_now_A": 1.4, "F_to_that_A": 1.4, "over_the_lowest_form_eV": {"r²SCAN": 0.69}}, {"form": "F", "F": {"height_A": -0.99, "neighbours_A": {"Cu": [2.12, 2.29, 2.48, 2.52], "Ru": [2.21]}, "next_atom_beyond_those_A": 2.8, "Voronoi_volume_A3": 12.5, "from_the_nearest_Cu_site_A": 0.6, "Bader_charge_e": -0.75}, "emptiest_Cu_site_before_it_was_emptied": {"height_A": -1.24, "neighbours_A": {"Cu": [2.44, 2.46, 2.49, 2.51, 2.51, 2.51, 2.53, 2.59, 2.6], "Ru": [2.47]}, "next_atom_beyond_those_A": 3.17, "Voronoi_volume_A3": 12.2}, "nearest_atom_to_that_site_now_A": 2.35, "F_to_that_A": 4.78, "over_the_lowest_form_eV": {"r²SCAN": 0.93}}], "lowest_form_over_the_lowest_state_of_F_here_eV": {"r²SCAN": 0.48, "PBEsol": 0.6, "RPBE": 0.48}, "main_hops": [{"hop": 1, "between_forms": ["one that isn't listed", "F"], "atoms_that_move_A": [["Cu", 2.31], ["F", 1.73]], "F_at_the_top": {"height_A": -1.48, "neighbours_A": {"Cu": [2.16, 2.2, 2.25, 2.28]}, "next_atom_beyond_those_A": 2.63, "Voronoi_volume_A3": 12.5, "Bader_charge_e": -0.75}, "top_over_the_lowest_form_eV": {"r²SCAN": 1.13}}, {"hop": 2, "between_forms": ["one that isn't listed", "one that isn't listed"], "atoms_that_move_A": [["Cu", 2.29], ["F", 0.93]], "F_at_the_top": {"height_A": -1.01, "neighbours_A": {"Cu": [1.97, 2.23, 2.48], "Ru": [2.22]}, "next_atom_beyond_those_A": 2.8, "Voronoi_volume_A3": 13.2, "Bader_charge_e": -0.74}, "top_over_the_lowest_form_eV": {"r²SCAN": 1.14}}, {"hop": 3, "between_forms": ["E", "F"], "atoms_that_move_A": [["Cu", 2.96], ["F", 1.92]], "F_at_the_top": {"height_A": -1.38, "neighbours_A": {"Cu": [2.07, 2.12, 2.3]}, "next_atom_beyond_those_A": 2.69, "Voronoi_volume_A3": 13.8, "Bader_charge_e": -0.75}, "top_over_its_two_ends_eV": {"r²SCAN": [0.53, 0.28]}, "top_over_the_lowest_form_eV": {"r²SCAN": 1.22}}, {"hop": 4, "between_forms": ["C", "D"], "atoms_that_move_A": [["Cu", 2.27], ["F", 0.89]], "F_at_the_top": {"height_A": -0.99, "neighbours_A": {"Cu": [2.03, 2.26], "Ru": [2.2]}, "next_atom_beyond_those_A": 2.5, "Voronoi_volume_A3": 11.8, "Bader_charge_e": -0.75}, "top_over_its_two_ends_eV": {"r²SCAN": [0.87, 0.62]}, "top_over_the_lowest_form_eV": {"r²SCAN": 1.28}}], "lowest_route_along_[-101]": {"hops_in_a_repeat": 14, "repeat_A": {"[-101]": 6.32, "[1-21]": 6.57}, "highest_hop": 4, "migration_barrier_eV": {"r²SCAN": 1.28, "PBEsol": 1.27, "RPBE": 1.09}}, "lowest_route_along_[1-21]": {"hops_in_a_repeat": 14, "repeat_A": {"[-101]": 6.32, "[1-21]": 6.57}, "highest_hop": 4, "migration_barrier_eV": {"r²SCAN": 1.28, "PBEsol": 1.27, "RPBE": 1.09}}}, {"defect": "F as an interstitial", "searched": {"PET-MAD": {"starts": 105, "forms": 32, "paths": 450}, "r²SCAN": {"forms": 7, "paths": 6, "further_tops_looked_at": 14}}, "forms": [{"form": "A", "F": {"height_A": -1.33, "neighbours_A": {"Cu": [1.98, 1.98, 1.98, 2.06]}, "next_atom_beyond_those_A": 2.97, "Voronoi_volume_A3": 10.9, "Bader_charge_e": -0.76}, "over_the_lowest_form_eV": {"r²SCAN": 0.0}}, {"form": "B", "F": {"height_A": -1.71, "neighbours_A": {"Cu": [1.96, 2.03, 2.06, 2.18, 2.3, 2.44, 2.5]}, "next_atom_beyond_those_A": 3.05, "Voronoi_volume_A3": 9.7, "Bader_charge_e": -0.78}, "atoms_between_sites": ["Cu", "F"], "over_the_lowest_form_eV": {"r²SCAN": 0.15}}, {"form": "C", "F": {"height_A": -1.58, "neighbours_A": {"Cu": [1.96, 1.98, 1.99, 2.11]}, "next_atom_beyond_those_A": 2.46, "Voronoi_volume_A3": 10.1, "Bader_charge_e": -0.77}, "over_the_lowest_form_eV": {"r²SCAN": 0.18}}, {"form": "D", "F": {"height_A": -1.39, "neighbours_A": {"Cu": [1.96, 1.98, 2.0, 2.03]}, "next_atom_beyond_those_A": 2.78, "Voronoi_volume_A3": 10.7, "Bader_charge_e": -0.76}, "atoms_between_sites": ["Cu", "F"], "host_atoms_well_off_their_sites": 1, "over_the_lowest_form_eV": {"r²SCAN": 0.28}}, {"form": "E", "F": {"height_A": -1.78, "neighbours_A": {"Cu": [1.99, 1.99, 2.03, 2.13, 2.28, 2.41]}, "next_atom_beyond_those_A": 2.68, "Voronoi_volume_A3": 9.7, "Bader_charge_e": -0.78}, "atoms_between_sites": ["Cu", "Cu", "F"], "host_atoms_well_off_their_sites": 2, "over_the_lowest_form_eV": {"r²SCAN": 0.55}}], "lowest_form_over_the_lowest_state_of_F_here_eV": {"r²SCAN": 0.79, "PBEsol": 0.87, "RPBE": 0.68}, "main_hops": [{"hop": 1, "between_forms": ["D", "B"], "atoms_that_move_A": [["F", 1.3], ["Cu", 1.2]], "F_at_the_top": {"height_A": -1.58, "neighbours_A": {"Cu": [1.94, 1.99, 2.03]}, "next_atom_beyond_those_A": 2.35, "Voronoi_volume_A3": 10.3, "Bader_charge_e": -0.77}, "top_over_its_two_ends_eV": {"r²SCAN": [0.09, 0.21]}, "top_over_the_lowest_form_eV": {"r²SCAN": 0.37}}, {"hop": 2, "between_forms": ["C", "D"], "atoms_that_move_A": [["F", 2.5], ["Cu", 0.91]], "F_at_the_top": {"height_A": -1.65, "neighbours_A": {"Cu": [1.94, 1.97, 2.02]}, "next_atom_beyond_those_A": 2.27, "Voronoi_volume_A3": 9.9, "Bader_charge_e": -0.78}, "top_over_its_two_ends_eV": {"r²SCAN": [0.24, 0.13]}, "top_over_the_lowest_form_eV": {"r²SCAN": 0.41}}, {"hop": 3, "between_forms": ["E", "C"], "atoms_that_move_A": [["F", 1.32]], "F_at_the_top": {"height_A": -1.78, "neighbours_A": {"Cu": [1.99, 1.99, 2.03, 2.13, 2.28, 2.41]}, "next_atom_beyond_those_A": 2.68, "Voronoi_volume_A3": 9.7, "Bader_charge_e": -0.78}, "top": "Its higher end, as no barrier was found between the two.", "top_over_its_two_ends_eV": {"r²SCAN": [0.0, 0.38]}, "top_over_the_lowest_form_eV": {"r²SCAN": 0.55}}, {"hop": 4, "between_forms": ["E", "C"], "atoms_that_move_A": [["F", 2.3], ["Cu", 0.93]], "F_at_the_top": {"height_A": -1.92, "neighbours_A": {"Cu": [1.93, 1.93, 1.98]}, "next_atom_beyond_those_A": 2.35, "Voronoi_volume_A3": 9.5, "Bader_charge_e": -0.78}, "top_over_its_two_ends_eV": {"r²SCAN": [0.08, 0.45]}, "top_over_the_lowest_form_eV": {"r²SCAN": 0.63}}], "lowest_route_along_[-101]": {"hops_in_a_repeat": 8, "repeat_A": {"[-101]": 8.85, "[1-21]": 2.19}, "highest_hop": 4, "migration_barrier_eV": {"r²SCAN": 0.63, "PBEsol": 0.61, "RPBE": 0.42}}, "lowest_route_along_[1-21]": {"hops_in_a_repeat": 8, "repeat_A": {"[-101]": 8.85, "[1-21]": 2.19}, "highest_hop": 4, "migration_barrier_eV": {"r²SCAN": 0.63, "PBEsol": 0.61, "RPBE": 0.42}}}], "result": {"in the perfect crystal": {"carried_in_r²SCAN_by": "F as an interstitial", "activation_energy_eV": {"r²SCAN": 1.11, "PBEsol": 1.21, "RPBE": 1.04}}, "along [-101]": {"carried_in_r²SCAN_by": "F as an interstitial", "activation_energy_eV": {"r²SCAN": 1.42, "PBEsol": 1.48, "RPBE": 1.1}}, "along [1-21]": {"carried_in_r²SCAN_by": "F as an interstitial", "activation_energy_eV": {"r²SCAN": 1.42, "PBEsol": 1.48, "RPBE": 1.1}}, "segregation_energy_eV_negative_if_bound": {"r²SCAN": -0.52, "PBEsol": -0.49, "RPBE": -0.38}, "easiest_top_over_the_lowest_state_in_the_perfect_crystal_eV": {"r²SCAN": 0.9, "PBEsol": 0.99, "RPBE": 0.72}, "easiest_direction_less_the_perfect_crystal_eV": {"r²SCAN": 0.32, "PBEsol": 0.27, "RPBE": 0.07}, "agreement": "The methods agree on the sign. In r²SCAN, PBEsol and RPBE the activation energy is higher along the interface. They span 0.25 eV, or 78% of the largest.", "with_the_segregation_energy_counted": {"about": "That difference plus the segregation energy is the change in the activation energy of the flux of F, while it's dilute and in equilibrium with the perfect crystal. A strongly bound one soon fills its sites, and then gains less.", "easiest_direction_less_the_perfect_crystal_eV": {"r²SCAN": -0.2, "PBEsol": -0.22, "RPBE": -0.32}, "agreement": "The methods agree on the sign. In r²SCAN, PBEsol and RPBE that flux has a lower activation energy along the interface. They span 0.12 eV, or 38% of the largest."}, "log10_rates": {"about": "The common logarithm of (kT/h) exp(−E/kT), per second, with that activation energy as E. The prefactor is assumed, and entropies and correlation are left out, so it may be off by a few powers of ten.", "at_100_C": {"easiest direction": {"r²SCAN": -6.3, "PBEsol": -7.1, "RPBE": -2.0, "spread": 5.1}, "perfect crystal": {"r²SCAN": -2.1, "PBEsol": -3.5, "RPBE": -1.2, "spread": 2.3}}, "at_400_C": {"easiest direction": {"r²SCAN": 2.5, "PBEsol": 2.1, "RPBE": 4.9, "spread": 2.8}, "perfect crystal": {"r²SCAN": 4.8, "PBEsol": 4.1, "RPBE": 5.4, "spread": 1.3}}}}, "structures": {"of": "F as an interstitial, at the interface, relaxed in r²SCAN", "cell_A": [[-3.7923, 15.3264, 0.0], [-11.3769, -10.9474, 0.0], [0.0, 0.0, 23.3596]], "interface_at_z_A": 11.68, "symbols": "Cu Cu Cu Cu Cu Cu Cu Cu Cu Cu Cu Cu Cu Ru Ru Ru Ru Ru Ru Ru Ru Ru Ru Ru Ru Cu Cu Cu Cu Cu Cu Cu Cu Cu Cu Cu Cu Cu Ru Ru Ru Ru Ru Ru Ru Ru Ru Ru Ru Ru Cu Cu Cu Cu Cu Cu Cu Cu Cu Cu Cu Cu Cu Ru Ru Ru Ru Ru Ru Ru Ru Ru Ru Ru Ru Cu Cu Cu Cu Cu Cu Cu Cu Cu Cu Cu Cu Cu Cu Cu Cu Cu Cu Cu Cu Cu Cu Cu Cu Cu Cu Cu Cu Cu Cu Cu Cu Cu Cu Cu Cu Cu Cu Cu Cu Cu Cu Cu Cu Cu Cu Cu Cu Cu Cu Cu Cu Cu Cu Cu Cu Cu Cu Cu Cu Cu Cu Cu Cu Cu Ru Ru Ru Ru Ru Ru Ru Ru Ru Ru Ru Ru Ru Ru Ru Ru Ru Ru Ru Ru Ru Ru Ru Ru Ru Ru Ru Ru Ru Ru Ru Ru Ru Ru Ru Ru Cu Cu Cu Cu Cu Cu Cu Cu Cu Cu Cu Cu Cu Cu Cu Cu Cu Cu Cu Cu Cu Cu Cu Cu Cu Cu Cu Cu Cu Cu Cu Cu Cu Cu Cu Cu Cu Cu Cu Cu Cu Cu Cu Cu Cu Cu Cu Cu Cu Cu Cu Cu Cu Cu Cu Cu Cu Cu Cu Cu Cu Cu Cu Cu Cu Cu Cu Cu Cu Cu Cu Cu Cu Cu Cu Cu Cu Cu Ru Ru Ru Ru Ru Ru Ru Ru Ru Ru Ru Ru Ru Ru Ru Ru Ru Ru Ru Ru Ru Ru Ru Ru Ru Ru Ru Ru Ru Ru Ru Ru Ru Ru Ru Ru Cu Cu Cu Cu Cu Cu Cu Cu Cu Cu Cu Cu Cu Cu Cu Cu Cu Cu Cu Cu Cu Cu Cu Cu Cu Cu Cu Cu Cu Cu Cu Cu Cu Cu Cu Cu Cu Cu Cu Cu Cu Cu Cu Cu Cu Cu Cu Cu Cu Cu Cu Cu Cu Cu Cu Cu Cu Cu Cu Cu Cu Cu Cu Cu Cu Cu Cu Cu Cu Cu Cu Cu Cu Cu Cu Cu Cu Cu Ru Ru Ru Ru Ru Ru Ru Ru Ru Ru Ru Ru Ru Ru Ru Ru Ru Ru Ru Ru Ru Ru Ru Ru Ru Ru Ru Ru Ru Ru Ru Ru Ru Ru Ru Ru Cu Cu Cu Cu Cu Cu Cu Cu Cu Cu Cu Cu Cu F", "lowest_form_A": [[-2.05, 1.56, 21.5], [-12.31, 1.55, 21.6], [-13.63, 3.63, 21.5], [-8.44, -0.75, 21.44], [-9.72, 1.51, 21.48], [-11.02, 3.68, 21.46], [-5.84, -0.76, 21.48], [-7.1, 1.33, 21.5], [-8.45, 3.56, 21.46], [-3.31, -0.72, 21.46], [-4.51, 1.46, 21.6], [-5.96, 3.51, 21.6], [-7.22, 5.77, 21.48], [-15.15, 4.38, 19.22], [-3.14, 3.22, 19.2], [-2.56, 0.69, 19.21], [-8.22, 4.76, 19.21], [-5.67, 4.04, 19.2], [-5.11, 1.44, 19.2], [-10.78, 5.44, 19.21], [-7.6, 2.21, 19.21], [-6.98, -0.37, 19.22], [-12.61, 3.62, 19.21], [-10.09, 2.89, 19.21], [-9.49, 0.32, 19.22], [6.8, 3.75, 21.5], [-3.46, 3.74, 21.6], [-4.78, 5.82, 21.5], [0.41, 1.44, 21.44], [-0.87, 3.7, 21.48], [-2.17, 5.87, 21.46], [3.01, 1.43, 21.48], [1.75, 3.52, 21.5], [0.4, 5.75, 21.46], [5.54, 1.46, 21.46], [4.34, 3.64, 21.6], [2.89, 5.7, 21.6], [1.63, 7.96, 21.48], [-6.3, 6.56, 19.22], [5.71, 5.42, 19.2], [6.29, 2.88, 19.21], [0.62, 6.95, 19.21], [3.18, 6.23, 19.2], [3.74, 3.63, 19.2], [-1.93, 7.63, 19.21], [1.25, 4.4, 19.21], [1.86, 1.82, 19.22], [-3.76, 5.81, 19.21], [-1.25, 5.08, 19.21], [-0.64, 2.51, 19.22], [0.48, 10.32, 21.5], [-9.78, 10.31, 21.6], [-11.1, 12.38, 21.5], [-5.91, 8.01, 21.44], [-7.19, 10.26, 21.48], [-8.49, 12.44, 21.46], [-3.31, 8.0, 21.48], [-4.57, 10.09, 21.5], [-5.92, 12.32, 21.46], [-0.78, 8.03, 21.46], [-1.98, 10.21, 21.6], [-3.43, 12.26, 21.6], [-4.69, 14.53, 21.48], [-12.62, 13.13, 19.22], [-0.62, 11.98, 19.2], [-0.04, 9.44, 19.21], [-5.7, 13.52, 19.21], [-3.14, 12.8, 19.2], [-2.58, 10.2, 19.2], [-8.25, 14.2, 19.21], [-5.07, 10.97, 19.21], [-4.46, 8.39, 19.22], [-10.09, 12.38, 19.21], [-7.57, 11.64, 19.21], [-6.96, 9.08, 19.22], [-0.83, 0.7, 0.17], [-10.97, 0.73, 0.22], [-12.24, 2.95, 0.23], [-7.17, -1.46, 0.18], [-8.46, 0.7, 0.18], [-9.72, 2.91, 0.19], [-10.94, 5.11, 0.19], [-5.88, 0.71, 0.22], [-7.2, 2.86, 0.23], [-8.43, 5.06, 0.19], [-3.32, 0.7, 0.23], [-4.64, 2.9, 0.28], [-5.92, 5.07, 0.22], [-14.74, 4.36, 2.26], [-9.7, -0.03, 2.26], [-10.97, 2.17, 2.27], [-12.22, 4.38, 2.27], [-7.18, -0.01, 2.26], [-8.46, 2.16, 2.27], [-9.7, 4.36, 2.26], [-4.63, -0.01, 2.27], [-5.91, 2.17, 2.29], [-7.17, 4.35, 2.27], [-2.09, -0.04, 2.26], [-3.37, 2.16, 2.29], [-4.64, 4.37, 2.3], [-10.96, 3.63, 4.32], [-5.91, -0.74, 4.32], [-7.18, 1.44, 4.33], [-8.44, 3.62, 4.32], [-3.37, -0.75, 4.31], [-4.64, 1.44, 4.34], [-5.9, 3.63, 4.34], [-7.15, 5.81, 4.33], [-2.1, 1.42, 4.33], [-12.22, 1.43, 4.34], [-13.48, 3.63, 4.33], [-8.43, -0.75, 4.33], [-9.71, 1.43, 4.33], [-9.7, 2.88, 6.37], [-10.97, 5.09, 6.37], [-5.92, 0.72, 6.39], [-7.16, 2.91, 6.39], [-8.42, 5.09, 6.37], [-3.38, 0.7, 6.38], [-4.64, 2.9, 6.41], [-5.88, 5.1, 6.4], [-0.84, 0.69, 6.4], [-10.96, 0.68, 6.4], [-12.21, 2.88, 6.39], [-7.16, -1.47, 6.4], [-8.44, 0.71, 6.4], [-8.4, 2.19, 8.44], [-9.7, 4.35, 8.38], [-4.68, -0.03, 8.42], [-5.9, 2.19, 8.48], [-7.13, 4.4, 8.43], [-2.13, -0.03, 8.43], [-3.4, 2.12, 8.46], [-4.61, 4.35, 8.49], [-14.74, 4.34, 8.48], [-9.67, -0.02, 8.47], [-10.94, 2.11, 8.43], [-12.22, 4.32, 8.44], [-7.17, -0.01, 8.49], [-1.04, 1.06, 12.81], [-4.24, 4.39, 12.81], [-3.57, 1.82, 12.83], [-9.23, 5.82, 12.83], [-6.74, 5.06, 12.81], [-6.12, 2.5, 12.83], [-5.46, 0.0, 12.83], [-8.66, 3.22, 12.83], [-8.04, 0.7, 12.82], [-7.38, -1.82, 12.81], [-11.2, 4.03, 12.83], [-10.57, 1.44, 12.82], [-6.32, 6.54, 14.94], [-3.18, 3.26, 14.96], [-2.54, 0.71, 14.94], [-8.22, 4.72, 14.91], [-5.69, 3.99, 14.95], [-5.06, 1.45, 14.96], [-10.75, 5.46, 14.92], [-7.59, 2.17, 14.94], [-6.96, -0.38, 14.94], [-12.65, 3.63, 14.94], [-10.13, 2.9, 14.92], [-9.49, 0.34, 14.94], [-1.06, 1.07, 17.1], [-4.22, 4.36, 17.12], [-3.59, 1.8, 17.12], [-9.28, 5.81, 17.07], [-6.75, 5.09, 17.09], [-6.12, 2.54, 17.12], [-5.49, -0.02, 17.1], [-8.65, 3.27, 17.07], [-8.02, 0.72, 17.1], [-13.7, 4.73, 17.1], [-11.16, 4.0, 17.07], [-10.54, 1.44, 17.1], [-7.3, 5.93, 10.52], [-12.17, 1.45, 10.57], [-9.53, 1.49, 10.53], [-13.47, 3.56, 10.55], [-5.95, -0.88, 10.53], [-10.87, 3.53, 10.43], [-3.49, -0.79, 10.42], [-7.12, 1.47, 10.55], [-4.74, 1.33, 10.58], [-8.39, 3.74, 10.42], [-2.18, 1.4, 10.55], [-5.95, 3.66, 10.57], [-8.4, -0.73, 10.59], [8.02, 2.88, 0.18], [-2.12, 2.92, 0.22], [-3.39, 5.14, 0.23], [1.68, 0.73, 0.18], [0.4, 2.89, 0.18], [-0.88, 5.1, 0.19], [-2.09, 7.3, 0.19], [2.96, 2.9, 0.22], [1.65, 5.05, 0.23], [0.42, 7.25, 0.19], [5.52, 2.89, 0.23], [4.21, 5.09, 0.28], [2.93, 7.26, 0.22], [-5.89, 6.55, 2.26], [-0.85, 2.16, 2.26], [-2.12, 4.36, 2.27], [-3.37, 6.57, 2.27], [1.67, 2.18, 2.26], [0.39, 4.35, 2.27], [-0.85, 6.55, 2.26], [4.22, 2.18, 2.27], [2.94, 4.36, 2.3], [1.68, 6.54, 2.27], [6.76, 2.15, 2.27], [5.48, 4.35, 2.29], [4.21, 6.56, 2.29], [-2.11, 5.82, 4.32], [2.94, 1.45, 4.33], [1.67, 3.63, 4.34], [0.41, 5.82, 4.32], [5.48, 1.44, 4.32], [4.2, 3.63, 4.34], [2.94, 5.82, 4.35], [1.69, 8.01, 4.33], [6.74, 3.62, 4.33], [-3.37, 3.62, 4.35], [-4.63, 5.83, 4.34], [0.42, 1.43, 4.33], [-0.86, 3.62, 4.33], [-0.85, 5.06, 6.37], [-2.13, 7.28, 6.37], [2.92, 2.91, 6.4], [1.68, 5.1, 6.4], [0.44, 7.29, 6.37], [5.46, 2.89, 6.39], [4.2, 5.09, 6.41], [2.97, 7.29, 6.39], [8.0, 2.89, 6.4], [-2.11, 2.86, 6.39], [-3.36, 5.08, 6.4], [1.68, 0.7, 6.4], [0.41, 2.88, 6.4], [0.44, 4.34, 8.45], [-0.85, 6.54, 8.3], [4.15, 2.17, 8.43], [2.93, 4.38, 8.49], [1.74, 6.59, 8.44], [6.7, 2.18, 8.43], [5.44, 4.34, 8.48], [4.26, 6.55, 8.46], [-5.92, 6.57, 8.47], [-0.85, 2.13, 8.49], [-2.1, 4.28, 8.44], [-3.4, 6.53, 8.45], [1.67, 2.14, 8.47], [7.81, 3.25, 12.82], [4.61, 6.56, 12.83], [5.29, 4.01, 12.83], [-0.4, 8.0, 12.91], [2.1, 7.23, 12.82], [2.71, 4.69, 12.81], [3.38, 2.2, 12.81], [0.18, 5.43, 12.91], [0.81, 2.9, 12.81], [1.47, 0.37, 12.82], [-2.33, 6.22, 12.91], [-1.73, 3.65, 12.82], [2.53, 8.73, 14.94], [5.67, 5.45, 14.96], [6.31, 2.9, 14.94], [0.64, 6.91, 14.96], [3.16, 6.18, 14.96], [3.78, 3.64, 14.95], [-1.91, 7.66, 14.96], [1.26, 4.36, 14.95], [1.89, 1.81, 14.94], [-3.8, 5.82, 14.95], [-1.29, 5.08, 14.96], [-0.65, 2.54, 14.94], [7.79, 3.26, 17.1], [4.64, 6.55, 17.12], [5.26, 3.99, 17.12], [-0.43, 8.0, 17.09], [2.1, 7.28, 17.11], [2.73, 4.73, 17.12], [3.36, 2.17, 17.09], [0.2, 5.46, 17.09], [0.83, 2.9, 17.1], [-4.85, 6.92, 17.1], [-2.32, 6.19, 17.09], [-1.69, 3.62, 17.11], [1.65, 8.14, 10.53], [-3.47, 3.39, 10.58], [-0.71, 3.57, 10.53], [-4.82, 5.76, 10.55], [2.92, 1.26, 10.53], [-2.48, 5.45, 10.55], [5.35, 1.41, 10.42], [1.82, 3.48, 10.55], [4.2, 3.56, 10.57], [0.92, 5.67, 10.55], [6.68, 3.64, 10.55], [3.19, 5.85, 10.58], [0.42, 1.39, 10.59], [1.7, 9.46, 0.18], [-8.44, 9.49, 0.22], [-9.72, 11.71, 0.23], [-4.64, 7.3, 0.18], [-5.93, 9.46, 0.17], [-7.2, 11.67, 0.19], [-8.41, 13.87, 0.19], [-3.36, 9.46, 0.22], [-4.67, 11.62, 0.23], [-5.9, 13.82, 0.19], [-0.8, 9.46, 0.23], [-2.11, 11.66, 0.28], [-3.39, 13.83, 0.22], [-12.22, 13.12, 2.26], [-7.17, 8.73, 2.26], [-8.44, 10.93, 2.27], [-9.69, 13.14, 2.26], [-4.65, 8.74, 2.26], [-5.93, 10.92, 2.26], [-7.17, 13.12, 2.25], [-2.1, 8.74, 2.27], [-3.38, 10.92, 2.29], [-4.64, 13.1, 2.27], [0.44, 8.72, 2.27], [-0.84, 10.92, 2.3], [-2.11, 13.12, 2.29], [-8.44, 12.39, 4.31], [-3.38, 8.02, 4.33], [-4.66, 10.2, 4.33], [-5.91, 12.38, 4.31], [-0.84, 8.01, 4.32], [-2.12, 10.19, 4.35], [-3.37, 12.38, 4.34], [-4.62, 14.57, 4.32], [0.42, 10.18, 4.34], [-9.7, 10.19, 4.34], [-10.95, 12.4, 4.33], [-5.91, 8.01, 4.32], [-7.18, 10.18, 4.32], [-7.17, 11.64, 6.36], [-8.44, 13.85, 6.36], [-3.4, 9.48, 6.39], [-4.65, 11.66, 6.38], [-5.9, 13.84, 6.36], [-0.86, 9.46, 6.4], [-2.11, 11.65, 6.41], [-3.35, 13.84, 6.4], [1.7, 9.46, 6.4], [-8.44, 9.44, 6.4], [-9.69, 11.65, 6.38], [-4.65, 7.29, 6.4], [-5.92, 9.46, 6.4], [-5.9, 10.94, 8.44], [-7.17, 13.11, 8.37], [-2.18, 8.76, 8.44], [-3.41, 10.96, 8.46], [-4.62, 13.15, 8.42], [0.42, 8.76, 8.45], [-0.87, 10.9, 8.49], [-2.09, 13.09, 8.48], [-12.2, 13.13, 8.49], [-7.19, 8.72, 8.48], [-8.41, 10.88, 8.42], [-9.68, 13.1, 8.44], [-4.67, 8.75, 8.49], [1.48, 9.81, 12.81], [-1.72, 13.13, 12.83], [-1.02, 10.56, 12.81], [-6.71, 14.58, 12.83], [-4.22, 13.82, 12.83], [-3.59, 11.27, 12.83], [-2.92, 8.76, 12.82], [-6.14, 11.98, 12.83], [-5.51, 9.45, 12.81], [-4.84, 6.94, 12.81], [-8.67, 12.79, 12.83], [-8.04, 10.21, 12.83], [-3.8, 15.3, 14.94], [-0.65, 12.02, 14.95], [-0.0, 9.47, 14.95], [-5.69, 13.48, 14.92], [-3.16, 12.75, 14.96], [-2.53, 10.21, 14.96], [-8.22, 14.22, 14.92], [-5.06, 10.93, 14.94], [-4.43, 8.38, 14.94], [-10.12, 12.39, 14.94], [-7.6, 11.66, 14.92], [-6.96, 9.1, 14.94], [1.47, 9.83, 17.1], [-1.68, 13.12, 17.11], [-1.06, 10.56, 17.11], [-6.75, 14.57, 17.08], [-4.22, 13.85, 17.1], [-3.6, 11.3, 17.12], [-2.96, 8.74, 17.1], [-6.12, 12.03, 17.08], [-5.49, 9.48, 17.1], [-11.17, 13.48, 17.1], [-8.64, 12.76, 17.08], [-8.01, 10.2, 17.1], [-4.72, 14.68, 10.52], [-9.56, 10.16, 10.58], [-7.04, 10.21, 10.53], [-10.9, 12.34, 10.55], [-3.48, 7.9, 10.53], [-8.34, 12.29, 10.43], [-0.97, 8.5, 10.55], [-4.63, 10.26, 10.55], [-2.26, 10.38, 10.58], [-5.86, 12.5, 10.42], [0.47, 10.37, 10.55], [-3.41, 12.52, 10.58], [-5.94, 8.02, 10.59], [-0.85, 6.54, 10.35]], "top_of_the_easiest_route_A": [[-2.05, 1.56, 21.5], [-12.31, 1.55, 21.6], [-13.63, 3.63, 21.5], [-8.44, -0.75, 21.44], [-9.72, 1.51, 21.48], [-11.02, 3.68, 21.46], [-5.84, -0.76, 21.48], [-7.1, 1.33, 21.5], [-8.45, 3.56, 21.46], [-3.31, -0.72, 21.46], [-4.51, 1.46, 21.6], [-5.96, 3.51, 21.6], [-7.22, 5.77, 21.48], [-15.15, 4.38, 19.22], [-3.14, 3.22, 19.2], [-2.56, 0.69, 19.21], [-8.22, 4.76, 19.21], [-5.67, 4.04, 19.2], [-5.11, 1.44, 19.2], [-10.78, 5.44, 19.21], [-7.6, 2.21, 19.21], [-6.98, -0.37, 19.22], [-12.61, 3.62, 19.21], [-10.09, 2.89, 19.21], [-9.49, 0.32, 19.22], [6.8, 3.75, 21.5], [-3.46, 3.74, 21.6], [-4.78, 5.82, 21.5], [0.41, 1.44, 21.44], [-0.87, 3.7, 21.48], [-2.17, 5.87, 21.46], [3.01, 1.43, 21.48], [1.75, 3.52, 21.5], [0.4, 5.75, 21.46], [5.54, 1.46, 21.46], [4.34, 3.64, 21.6], [2.89, 5.7, 21.6], [1.63, 7.96, 21.48], [-6.3, 6.56, 19.22], [5.71, 5.42, 19.2], [6.29, 2.88, 19.21], [0.62, 6.95, 19.21], [3.18, 6.23, 19.2], [3.74, 3.63, 19.2], [-1.93, 7.63, 19.21], [1.25, 4.4, 19.21], [1.86, 1.82, 19.22], [-3.76, 5.81, 19.21], [-1.25, 5.08, 19.21], [-0.64, 2.51, 19.22], [0.48, 10.32, 21.5], [-9.78, 10.31, 21.6], [-11.1, 12.38, 21.5], [-5.91, 8.01, 21.44], [-7.19, 10.26, 21.48], [-8.49, 12.44, 21.46], [-3.31, 8.0, 21.48], [-4.57, 10.09, 21.5], [-5.92, 12.32, 21.46], [-0.78, 8.03, 21.46], [-1.98, 10.21, 21.6], [-3.43, 12.26, 21.6], [-4.69, 14.53, 21.48], [-12.62, 13.13, 19.22], [-0.62, 11.98, 19.2], [-0.04, 9.44, 19.21], [-5.7, 13.52, 19.21], [-3.14, 12.8, 19.2], [-2.58, 10.2, 19.2], [-8.25, 14.2, 19.21], [-5.07, 10.97, 19.21], [-4.46, 8.39, 19.22], [-10.09, 12.38, 19.21], [-7.57, 11.64, 19.21], [-6.96, 9.08, 19.22], [-0.83, 0.68, 0.18], [-10.97, 0.72, 0.22], [-12.24, 2.94, 0.23], [-7.17, -1.47, 0.18], [-8.45, 0.69, 0.17], [-9.72, 2.9, 0.19], [-10.94, 5.1, 0.19], [-5.88, 0.69, 0.22], [-7.2, 2.84, 0.23], [-8.43, 5.05, 0.18], [-3.32, 0.69, 0.23], [-4.64, 2.89, 0.28], [-5.92, 5.06, 0.22], [-14.74, 4.34, 2.26], [-9.7, -0.06, 2.25], [-10.97, 2.15, 2.27], [-12.22, 4.36, 2.27], [-7.18, -0.04, 2.26], [-8.45, 2.13, 2.26], [-9.7, 4.33, 2.25], [-4.63, -0.04, 2.28], [-5.91, 2.14, 2.29], [-7.17, 4.32, 2.26], [-2.1, -0.06, 2.27], [-3.37, 2.13, 2.29], [-4.64, 4.34, 2.29], [-10.96, 3.6, 4.32], [-5.91, -0.78, 4.33], [-7.18, 1.39, 4.33], [-8.44, 3.58, 4.3], [-3.38, -0.79, 4.33], [-4.65, 1.4, 4.34], [-5.9, 3.58, 4.34], [-7.16, 5.76, 4.3], [-2.11, 1.38, 4.34], [-12.22, 1.41, 4.34], [-13.48, 3.61, 4.34], [-8.44, -0.8, 4.32], [-9.7, 1.38, 4.31], [-9.7, 2.82, 6.35], [-10.97, 5.05, 6.38], [-5.93, 0.66, 6.4], [-7.18, 2.84, 6.38], [-8.44, 5.01, 6.34], [-3.39, 0.65, 6.4], [-4.65, 2.84, 6.41], [-5.9, 5.03, 6.38], [-0.85, 0.64, 6.41], [-10.96, 0.63, 6.38], [-12.21, 2.85, 6.4], [-7.17, -1.53, 6.4], [-8.44, 0.63, 6.38], [-8.43, 2.06, 8.41], [-9.74, 4.22, 8.38], [-4.7, -0.08, 8.44], [-5.92, 2.12, 8.47], [-7.16, 4.3, 8.41], [-2.15, -0.08, 8.45], [-3.41, 2.08, 8.48], [-4.63, 4.28, 8.48], [-14.74, 4.31, 8.5], [-9.7, -0.14, 8.47], [-10.96, 2.02, 8.43], [-12.23, 4.28, 8.48], [-7.19, -0.09, 8.49], [-1.04, 1.07, 12.82], [-4.24, 4.38, 12.84], [-3.57, 1.82, 12.83], [-9.23, 5.84, 12.84], [-6.73, 5.08, 12.84], [-6.12, 2.5, 12.83], [-5.47, 0.01, 12.82], [-8.66, 3.26, 12.84], [-8.04, 0.7, 12.81], [-7.38, -1.82, 12.81], [-11.19, 4.05, 12.82], [-10.58, 1.47, 12.82], [-6.33, 6.55, 14.94], [-3.18, 3.26, 14.96], [-2.54, 0.72, 14.95], [-8.22, 4.73, 14.92], [-5.69, 3.99, 14.96], [-5.07, 1.45, 14.96], [-10.75, 5.47, 14.94], [-7.59, 2.17, 14.93], [-6.96, -0.38, 14.94], [-12.65, 3.63, 14.94], [-10.13, 2.91, 14.92], [-9.5, 0.35, 14.94], [-1.06, 1.07, 17.1], [-4.21, 4.36, 17.12], [-3.59, 1.8, 17.12], [-9.28, 5.82, 17.08], [-6.75, 5.1, 17.1], [-6.12, 2.54, 17.11], [-5.49, -0.02, 17.1], [-8.65, 3.28, 17.08], [-8.02, 0.72, 17.1], [-13.7, 4.73, 17.1], [-11.16, 4.0, 17.08], [-10.54, 1.44, 17.1], [-7.33, 5.68, 10.52], [-12.23, 1.26, 10.58], [-9.59, 1.3, 10.52], [-13.53, 3.5, 10.57], [-5.96, -0.95, 10.55], [-10.98, 3.32, 10.47], [-3.53, -0.87, 10.44], [-7.12, 1.38, 10.55], [-4.71, 1.34, 10.58], [-8.43, 3.52, 10.39], [-2.21, 1.37, 10.56], [-5.91, 3.62, 10.56], [-8.43, -0.84, 10.59], [8.02, 2.87, 0.17], [-2.12, 2.91, 0.22], [-3.39, 5.13, 0.24], [1.68, 0.72, 0.18], [0.39, 2.88, 0.18], [-0.88, 5.08, 0.19], [-2.09, 7.29, 0.19], [2.96, 2.88, 0.22], [1.64, 5.04, 0.23], [0.42, 7.24, 0.19], [5.52, 2.88, 0.23], [4.2, 5.08, 0.27], [2.93, 7.25, 0.22], [-5.9, 6.52, 2.24], [-0.85, 2.13, 2.26], [-2.13, 4.34, 2.27], [-3.38, 6.55, 2.27], [1.67, 2.15, 2.26], [0.39, 4.32, 2.26], [-0.86, 6.52, 2.25], [4.21, 2.15, 2.27], [2.93, 4.33, 2.29], [1.67, 6.51, 2.27], [6.75, 2.12, 2.25], [5.47, 4.33, 2.28], [4.19, 6.54, 2.28], [-2.12, 5.78, 4.32], [2.94, 1.42, 4.34], [1.66, 3.59, 4.34], [0.4, 5.77, 4.32], [5.47, 1.4, 4.32], [4.2, 3.59, 4.34], [2.93, 5.78, 4.34], [1.68, 7.96, 4.32], [6.73, 3.58, 4.3], [-3.38, 3.59, 4.34], [-4.64, 5.79, 4.33], [0.41, 1.4, 4.34], [-0.86, 3.58, 4.33], [-0.87, 5.02, 6.36], [-2.13, 7.23, 6.37], [2.92, 2.86, 6.41], [1.66, 5.04, 6.39], [0.41, 7.22, 6.36], [5.45, 2.85, 6.38], [4.18, 5.04, 6.4], [2.95, 7.23, 6.4], [7.99, 2.81, 6.35], [-2.13, 2.82, 6.4], [-3.38, 5.03, 6.39], [1.68, 0.67, 6.42], [0.39, 2.84, 6.4], [0.39, 4.3, 8.43], [-0.87, 6.47, 8.38], [4.14, 2.12, 8.48], [2.9, 4.33, 8.48], [1.7, 6.52, 8.42], [6.62, 2.0, 8.38], [5.42, 4.27, 8.47], [4.23, 6.47, 8.49], [-5.86, 6.44, 8.43], [-0.88, 2.08, 8.49], [-2.12, 4.24, 8.44], [-3.38, 6.46, 8.45], [1.64, 2.12, 8.51], [7.81, 3.27, 12.85], [4.61, 6.57, 12.83], [5.24, 4.04, 12.88], [-0.39, 8.02, 12.83], [2.11, 7.25, 12.83], [2.72, 4.69, 12.83], [3.38, 2.19, 12.84], [0.18, 5.42, 12.84], [0.8, 2.88, 12.82], [1.46, 0.37, 12.82], [-2.35, 6.23, 12.84], [-1.73, 3.65, 12.83], [2.52, 8.74, 14.94], [5.67, 5.46, 14.97], [6.31, 2.91, 14.96], [0.63, 6.91, 14.91], [3.16, 6.18, 14.96], [3.78, 3.64, 14.98], [-1.9, 7.66, 14.92], [1.25, 4.36, 14.94], [1.89, 1.81, 14.94], [-3.8, 5.82, 14.96], [-1.28, 5.09, 14.93], [-0.65, 2.54, 14.94], [7.79, 3.26, 17.11], [4.63, 6.56, 17.12], [5.26, 3.99, 17.12], [-0.43, 8.01, 17.08], [2.1, 7.29, 17.1], [2.72, 4.74, 17.12], [3.36, 2.17, 17.11], [0.2, 5.46, 17.08], [0.83, 2.91, 17.1], [-4.85, 6.92, 17.1], [-2.31, 6.19, 17.08], [-1.69, 3.63, 17.1], [1.61, 8.04, 10.51], [-3.36, 3.51, 10.58], [-0.77, 3.54, 10.52], [-4.65, 5.69, 10.56], [2.81, 1.25, 10.57], [-2.04, 5.61, 10.46], [5.21, 1.11, 10.46], [1.63, 3.64, 10.55], [3.97, 3.54, 10.6], [0.46, 5.85, 10.42], [6.23, 3.23, 10.8], [2.94, 5.84, 10.57], [0.37, 1.38, 10.6], [1.7, 9.44, 0.17], [-8.45, 9.48, 0.21], [-9.72, 11.7, 0.23], [-4.64, 7.29, 0.17], [-5.93, 9.45, 0.17], [-7.2, 11.66, 0.19], [-8.41, 13.85, 0.19], [-3.36, 9.45, 0.21], [-4.68, 11.61, 0.23], [-5.9, 13.81, 0.19], [-0.8, 9.45, 0.23], [-2.11, 11.65, 0.27], [-3.39, 13.82, 0.22], [-12.22, 13.09, 2.25], [-7.18, 8.7, 2.23], [-8.45, 10.91, 2.26], [-9.7, 13.11, 2.27], [-4.65, 8.72, 2.24], [-5.93, 10.9, 2.25], [-7.17, 13.09, 2.26], [-2.11, 8.72, 2.27], [-3.38, 10.91, 2.27], [-4.64, 13.08, 2.27], [0.43, 8.7, 2.26], [-0.84, 10.9, 2.29], [-2.11, 13.11, 2.29], [-8.44, 12.35, 4.32], [-3.39, 7.99, 4.32], [-4.63, 10.18, 4.28], [-5.91, 12.34, 4.32], [-0.85, 7.97, 4.32], [-2.11, 10.17, 4.33], [-3.36, 12.36, 4.33], [-4.63, 14.53, 4.33], [0.42, 10.14, 4.32], [-9.72, 10.17, 4.31], [-10.97, 12.36, 4.33], [-5.91, 7.96, 4.29], [-7.18, 10.16, 4.28], [-7.17, 11.58, 6.37], [-8.44, 13.79, 6.38], [-3.37, 9.44, 6.38], [-4.62, 11.64, 6.38], [-5.9, 13.79, 6.38], [-0.85, 9.41, 6.38], [-2.1, 11.62, 6.4], [-3.35, 13.81, 6.4], [1.69, 9.39, 6.39], [-8.5, 9.42, 6.3], [-9.71, 11.61, 6.39], [-4.65, 7.25, 6.4], [-5.84, 9.46, 6.26], [-5.85, 10.92, 8.43], [-7.18, 13.05, 8.4], [-2.14, 8.68, 8.43], [-3.36, 10.9, 8.47], [-4.6, 13.11, 8.43], [0.4, 8.66, 8.43], [-0.86, 10.83, 8.47], [-2.08, 13.06, 8.48], [-12.2, 13.04, 8.48], [-7.09, 8.85, 8.1], [-8.44, 10.83, 8.44], [-9.7, 13.04, 8.45], [-4.61, 8.7, 8.48], [1.49, 9.83, 12.81], [-1.71, 13.14, 12.82], [-1.03, 10.58, 12.83], [-6.7, 14.59, 12.83], [-4.21, 13.82, 12.82], [-3.59, 11.26, 12.84], [-2.95, 8.77, 12.83], [-6.14, 11.99, 12.84], [-5.52, 9.47, 12.83], [-4.84, 6.93, 12.86], [-8.67, 12.8, 12.84], [-8.05, 10.22, 12.83], [-3.8, 15.3, 14.94], [-0.64, 12.03, 14.96], [-0.01, 9.48, 14.94], [-5.69, 13.48, 14.92], [-3.16, 12.75, 14.96], [-2.53, 10.21, 14.96], [-8.22, 14.23, 14.92], [-5.06, 10.94, 14.95], [-4.43, 8.39, 14.95], [-10.12, 12.39, 14.94], [-7.6, 11.66, 14.93], [-6.97, 9.11, 14.95], [1.47, 9.83, 17.1], [-1.68, 13.12, 17.11], [-1.06, 10.56, 17.12], [-6.75, 14.57, 17.08], [-4.22, 13.85, 17.1], [-3.59, 11.3, 17.12], [-2.96, 8.74, 17.1], [-6.12, 12.04, 17.08], [-5.49, 9.48, 17.1], [-11.17, 13.49, 17.1], [-8.64, 12.76, 17.08], [-8.01, 10.2, 17.11], [-4.74, 14.63, 10.52], [-9.64, 10.01, 10.59], [-6.97, 10.22, 10.55], [-10.95, 12.25, 10.56], [-3.3, 7.78, 10.54], [-8.4, 12.18, 10.45], [-0.91, 7.9, 10.42], [-4.55, 10.2, 10.56], [-2.16, 10.07, 10.57], [-5.85, 12.45, 10.43], [0.35, 10.11, 10.55], [-3.38, 12.4, 10.57], [-5.61, 7.97, 10.72], [7.83, 3.52, 9.76]]}, "run_times": ["search for forms and paths on the learned potential PET-MAD, 10 runs (107 to 417 atoms): 3 to 752 s each on 8 vCPUs (AMD EPYC, Intel Xeon).", "search for forms and paths on the learned potential PET-MAD, 2 runs (416 to 418 atoms): 7,402 to 8,713 s each on 60 vCPUs (AMD EPYC, Intel Xeon).", "force constants on the learned potential PET-MAD, from which DFT's optimiser starts, 22 runs (416 to 418 atoms): 58 to 239 s each on 32 vCPUs (AMD EPYC, Intel Xeon).", "r²SCAN relaxations of forms, paths and saddles in the DFT code, 28 runs (416 to 418 atoms): 17 to 276 s each on one H100.", "search for forms and paths on the learned potential PET-MAD, 14 runs (416 to 418 atoms): 2 to 2,439 s each on 32 vCPUs (AMD EPYC, Intel Xeon).", "r²SCAN single point, with a search for lower electronic states, in the DFT code, 27 runs (107 to 418 atoms): 37 to 529 s each on one H100.", "PBEsol stresses of the perfect crystal, for its lattice, in the DFT code (1 atoms): 4 s on 16 vCPUs (AMD EPYC).", "PBEsol single point, with a search for lower electronic states, in the DFT code, 12 runs (107 to 418 atoms): 23 to 116 s each on one H100.", "RPBE stresses of the perfect crystal, for its lattice, in the DFT code (1 atoms): 5 s on 16 vCPUs (AMD EPYC).", "RPBE single point, with a search for lower electronic states, in the DFT code, 12 runs (107 to 418 atoms): 25 to 167 s each on one H100.", "r²SCAN relaxations of forms, paths and saddles in the DFT code, 7 runs (107 to 109 atoms): 217 to 659 s each on 8 vCPUs (AMD EPYC 9755, Intel Xeon).", "r²SCAN single point, with a search for lower electronic states, in the DFT code (108 atoms): 474 s on 16 vCPUs (AMD EPYC).", "PBEsol single point, with a search for lower electronic states, in the DFT code (108 atoms): 281 s on 16 vCPUs (AMD EPYC).", "RPBE single point, with a search for lower electronic states, in the DFT code (108 atoms): 298 s on 16 vCPUs (AMD EPYC)."]}